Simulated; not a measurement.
{"material": "P6₃/mmc MnSb(10-10) on P4/nmm BiOBr(001)", "family": "metals on semiconductors and insulators", "design": {"substrate": "BiOBr", "film": "MnSb", "fit": 1}, "method": "One abrupt interface between two stoichiometric slabs in vacuum, at 0 K, with the film strained to the substrate. Indices are on the axes of each space group's standard setting. Each crystal was relaxed beforehand in r²SCAN+rVV10 in VASP. The learned potential PET-MAD ranked its faces and endings, and with D3 chose the arrangement, and but for magnetic metals and some other magnets set the film's thinning and inner displacements and each slab's far face, which DFT holds as they are. r²SCAN+rVV10 in our DFT code (PAW, 480 eV, dipole correction) relaxed up to 6 Å on each side of the interface, and the same atoms of each slab alone, for up to three pairs of endings. The values are those of the pair with the highest work of separation less the cost of its two cuts, which is the potential's less what the bare slabs gain in DFT. Band edges are those of the unstrained bulk crystals in HSE06, plus any spin–orbit shift, lined up by the atoms' potentials in each slab's middle, and followed to the interface along any field there. The spin–orbit shifts of BiOBr are HSE06's own, on that build. They're how far the whole zone's edges move, against the mean potential, when the coupling is turned on.", "check_against_measurements": {"summary": "The barriers were compared with published measurements on 249 pairs, whatever face was measured and with a pair's two barriers related by its measured gap, and were 0.45 eV off for electrons and 0.53 for holes (root mean square), with the largest misses on wide gaps. Their differences between two substrates under one metal beat predicting none, though for electrons only narrowly without the gaps of over 5 eV, but those between two metals on one substrate didn't: they were 0.44 eV off against 0.38, though 70% of those measured at 0.2 eV or more had the right sign. The works were compared with those of 62 pairs, mostly from liquid drops on ceramics or glass and then raised by 28% (the median by which the solid metals' calculated surface energies exceed their liquids' measured surface tensions), and were 0.76 J/m² too high on average, most of all on nitrides, SiC and diamond, and their differences were worse than predicting none (1.04 against 0.54 J/m²). The dipole is unchecked. Where two metals' barriers were calculated to differ by 0.65 eV or more, the measured difference was typically a third of that, so a ranking of metals is the calculation's, and may not hold in real contacts. The 25 electron barriers that were calculated at 0.6 eV or less, with 1.5 eV or more for holes, were 0.5 eV too low on average. About a fifth of the library was added after this comparison: most of its magnets, ordered alloys and semimetals, every crystal of over 24 atoms, and those with Pr, Nd or a noble gas. Eleven electron barriers with those metals, seven of them Cr's, were then 0.77 eV off, or 0.43 without Cr on BN, which was 2.2 eV too low. Three more were stopped unfinished.", "properties": {"electron barrier": {"bar": "missed, with an error in a change of substrate of 0.63 eV, against a bar of 0.40 and 1.31 for predicting no change", "least_change_taken_as_resolved": "0.65 eV"}, "hole barrier": {"bar": "missed, with an error in a change of substrate of 0.80 eV, against a bar of 0.40 and 1.71 for predicting no change", "least_change_taken_as_resolved": "0.8 eV"}}, "failed": {"a barrier's change between two metals on one substrate": "an error of 0.44 eV, against a bar of 0.40 and 0.38 for predicting no change", "work of separation": "an error in a change of 1.04 J/m², against a bar of 0.45 and 0.54 for predicting no change"}}, "known_limit": "Against measurements of liquid metals on crystals with a gap, this method's works of separation did worse than predicting no change. They are those of ideal, clean faces, and can be many times the measured ones, above all on diamond, SiC and nitrides.", "warnings": ["r²SCAN often makes a magnetic metal's moments too large, as it may MnSb's.", "Nothing tests how far the two crystals would react in time, or whether this interface could be grown. Other faces, endings or oxygen contents can give very different values."], "caution": "Some of these results are doubtful; see the notes after them.", "substrate": {"formula": "BiOBr", "space_group": "P4/nmm", "lattice_lengths_A": [3.926, 3.926, 8.146], "face": "(001)", "cells_in_the_ending": 1, "outer_planes_before_relaxing": "Br, Bi at 1.5 Å, O₂ at 2.8 Å", "on_the_relaxed_bare_face": "each element's outermost atom lies at a depth of 0.0 Å for Br, 1.6 Å for Bi and 2.8 Å for O", "hse06_gap_eV": 2.68, "r2scan_rvv10_gap_without_spin_orbit_coupling_eV": 2.52, "spin_orbit_coupling_included": true, "bare_ionisation_energy_eV": 7.82, "bare_electron_affinity_eV": 5.14}, "film": {"formula": "MnSb", "space_group": "P6_3/mmc", "lattice_lengths_A": [4.125, 4.125, 5.763], "face": "(10-10)", "cells_in_the_ending": 1, "outer_planes_before_relaxing": "Sb, Mn₂ at 1.2 Å, Sb at 2.4 Å", "on_the_relaxed_bare_face": "each element's outermost atom lies at a depth of 0.0 Å for Sb and 1.3 Å for Mn", "note": "The lattice lengths are the unstrained crystal's, and the bare levels the strained film's.", "bare_work_function_eV": 4.67}, "fit": "2 cells of MnSb(10-10) on 3 of BiOBr(001), with [1-210] along [100], in 46.2 Å² and 86 atoms; the film is strained by +2.2% and −4.8% in the plane and +1.5% along its normal", "values": {"electron_barrier_eV": null, "hole_barrier_eV": null, "work_of_separation_J_per_m2": 0.25, "shortest_distance_across_A": 3.69, "interface_dipole_eV": null}, "standard_errors": {"electron_barrier_eV": null, "hole_barrier_eV": null, "interface_dipole_eV": null}, "definitions": {"electron_barrier_eV": "The substrate's conduction edge less the Fermi level.", "hole_barrier_eV": "The Fermi level less the substrate's valence edge.", "work_of_separation_J_per_m2": "The energy to part the interface into two relaxed slabs, with the film still strained.", "shortest_distance_across_A": "The shortest distance between an atom of the substrate and one of the film.", "interface_dipole_eV": "How far joining raises the film's levels against the substrate's, from where a common vacuum level puts them.", "standard_errors": "Rough allowances for tied endings, a field in a slab, charge in r²SCAN's bands or a semimetal's gap on the k-mesh. They aren't statistical, and leave out the method's own error."}, "search": ["the learned potential PET-MAD, with D3's dispersion, relaxed 32 placings, and has a work of separation of 0.45 J/m² for this one", "BiOBr ends, before relaxing and in one cell of its face, in Br, Bi at 1.5 Å, O₂ at 2.8 Å", "MnSb ends, before relaxing and in one cell of its face, in Sb, Mn₂ at 1.2 Å, Sb at 2.4 Å", "the potential has no spin, and was given V in place of Mn", "in the search, magnetic MnSb kept its bulk's structure throughout"], "other_endings": [], "bonding": "shortest distance across 3.69 Å (Sb–Br, the film's atom first); contacts within 1.17 times their covalent radii and 0.7 Å of both atoms' shortest: none", "magnetism": ["bulk MnSb is ferromagnetic, with 3.8 µB on Mn and 3.7 µB for each formula unit, which came lowest from 6 collinear starts in VASP's r²SCAN before it was relaxed, by 80 meV for each magnetic atom; longer and non-collinear orders weren't tried, and the real crystal's may differ", "in our DFT code's spheres, which differ from VASP's, its magnetic atoms nearest the interface have 3.9 to 4.0 µB on Mn, against 3.9 µB on Mn at the bare face; inside the slab they have 3.8 µB on Mn", "with spins started as in the bulk, the joined cell has 59.4 µB, and its parts 59.5"], "moments_of_the_structures_atoms_bohr_magnetons": [0.0, -0.0, 0.0, 0.0, -0.0, 0.0, 0.0, 0.0, 0.0, 0.0, 0.0, 0.0, -0.0, 0.0, 0.0, 0.0, 0.0, -0.0, 0.0, -0.0, 0.0, 0.0, -0.0, 0.0, 0.0, 0.0, 0.0, 0.0, 0.0, 0.0, -0.0, 0.0, -0.0, -0.0, 0.0, -0.01, 0.0, -0.0, 0.0, 0.0, -0.0, 0.0, 0.0, 0.0, 0.0, 0.0, 0.0, 0.0, -0.0, 0.0, -0.0, 0.0, 0.0, -0.0, -0.2, 3.94, 3.94, -0.16, -0.16, 3.77, 3.77, -0.16, -0.16, 3.77, 3.77, -0.16, -0.16, 3.91, 3.94, -0.2, -0.2, 3.94, 3.94, -0.16, -0.16, 3.77, 3.77, -0.16, -0.16, 3.77, 3.77, -0.16, -0.16, 3.95, 3.92, -0.2], "structure": {"cell_A": [[3.926, 0.0, 0.0], [0.0, 11.777, 0.0], [0.0, 0.0, 51.2]], "symbols": "Br Bi O O Bi Br Br Bi O O Bi Br Br Bi O O Bi Br Br Bi O O Bi Br Br Bi O O Bi Br Br Bi O O Bi Br Br Bi O O Bi Br Br Bi O O Bi Br Br Bi O O Bi Br Sb Mn Mn Sb Sb Mn Mn Sb Sb Mn Mn Sb Sb Mn Mn Sb Sb Mn Mn Sb Sb Mn Mn Sb Sb Mn Mn Sb Sb Mn Mn Sb", "substrate_atoms": 54, "positions_from_the_learned_potential_A": [[1.96, 0.0, 6.66], [3.92, 1.96, 8.25], [3.92, 0.0, 9.49], [1.96, 1.96, 9.49], [1.96, 0.0, 10.74], [0.0, 1.96, 12.28], [1.96, 0.0, 14.83], [0.0, 1.96, 16.38], [0.0, 0.0, 17.63], [1.96, 1.96, 17.63], [1.96, 0.0, 18.88], [0.0, 1.96, 20.43], [1.96, 0.0, 22.98], [3.92, 1.95, 24.49], [3.92, 0.01, 25.8], [1.96, 1.95, 25.8], [1.96, 11.71, 26.95], [0.0, 3.15, 30.4], [1.96, 3.93, 6.66], [3.92, 5.89, 8.25], [3.92, 3.93, 9.49], [1.96, 5.89, 9.49], [1.96, 3.93, 10.74], [0.0, 5.89, 12.28], [1.96, 3.93, 14.83], [0.0, 5.89, 16.38], [0.0, 3.93, 17.63], [1.96, 5.89, 17.63], [1.96, 3.93, 18.88], [0.0, 5.89, 20.43], [1.96, 3.93, 22.98], [3.92, 5.9, 24.39], [3.92, 3.9, 25.74], [1.96, 5.86, 25.67], [1.96, 4.0, 26.88], [3.93, 5.93, 28.33], [1.96, 7.86, 6.66], [3.92, 9.81, 8.25], [3.92, 7.85, 9.49], [1.96, 9.82, 9.49], [1.96, 7.85, 10.74], [0.0, 9.81, 12.28], [1.96, 7.85, 14.83], [0.0, 9.81, 16.38], [0.0, 7.85, 17.63], [1.96, 9.81, 17.63], [1.96, 7.85, 18.88], [0.0, 9.81, 20.43], [1.96, 7.85, 22.98], [3.92, 9.83, 24.42], [0.0, 7.87, 25.66], [1.96, 9.86, 25.72], [1.96, 7.87, 26.89], [0.0, 9.77, 28.54], [3.92, 3.18, 44.54], [1.96, 4.65, 43.33], [1.96, 1.71, 43.33], [3.92, 0.24, 42.12], [1.96, 3.18, 40.92], [3.92, 4.65, 39.71], [3.92, 1.71, 39.71], [1.96, 0.24, 38.5], [3.92, 3.18, 37.29], [1.96, 4.65, 36.08], [1.96, 1.71, 36.08], [3.92, 0.24, 34.88], [1.96, 3.18, 33.67], [3.92, 4.65, 32.46], [3.92, 1.71, 32.46], [1.96, 0.24, 31.25], [3.92, 9.07, 44.54], [1.96, 10.54, 43.33], [1.96, 7.6, 43.33], [3.92, 6.12, 42.12], [1.96, 9.07, 40.92], [3.92, 10.54, 39.71], [3.92, 7.6, 39.71], [1.96, 6.12, 38.5], [3.92, 9.07, 37.29], [1.96, 10.54, 36.08], [1.96, 7.6, 36.08], [3.92, 6.12, 34.88], [1.96, 9.07, 33.67], [3.92, 10.54, 32.46], [3.92, 7.6, 32.46], [1.96, 6.12, 31.25]], "relaxed_positions_A": [[1.96, 0.0, 6.66], [3.92, 1.96, 8.25], [3.92, 0.0, 9.49], [1.96, 1.96, 9.49], [1.96, 0.0, 10.74], [0.0, 1.96, 12.28], [1.96, 0.0, 14.83], [0.0, 1.96, 16.38], [0.0, 0.0, 17.63], [1.96, 1.96, 17.63], [1.96, 0.0, 18.88], [0.0, 1.96, 20.43], [1.96, 0.0, 22.98], [3.92, 1.95, 24.54], [3.93, -0.0, 25.8], [1.96, 1.94, 25.78], [1.96, 11.77, 27.03], [0.0, 2.0, 28.62], [1.96, 3.93, 6.66], [3.92, 5.89, 8.25], [3.92, 3.93, 9.49], [1.96, 5.89, 9.49], [1.96, 3.93, 10.74], [0.0, 5.89, 12.28], [1.96, 3.93, 14.83], [0.0, 5.89, 16.38], [0.0, 3.93, 17.63], [1.96, 5.89, 17.63], [1.96, 3.93, 18.88], [0.0, 5.89, 20.43], [1.96, 3.93, 22.98], [3.93, 5.89, 24.52], [3.93, 3.92, 25.75], [1.96, 5.88, 25.75], [1.96, 3.92, 27.0], [3.93, 5.89, 28.51], [1.96, 7.86, 6.66], [3.92, 9.81, 8.25], [3.92, 7.85, 9.49], [1.96, 9.82, 9.49], [1.96, 7.85, 10.74], [0.0, 9.81, 12.28], [1.96, 7.85, 14.83], [0.0, 9.81, 16.38], [0.0, 7.85, 17.63], [1.96, 9.81, 17.63], [1.96, 7.85, 18.88], [0.0, 9.81, 20.43], [1.96, 7.85, 22.98], [3.93, 9.82, 24.53], [0.0, 7.86, 25.75], [1.96, 9.82, 25.77], [1.96, 7.85, 27.0], [0.0, 9.76, 28.61], [3.93, 2.84, 44.91], [1.96, 4.31, 43.71], [1.96, 1.36, 43.71], [3.93, -0.11, 42.5], [1.96, 2.84, 41.29], [3.93, 4.31, 40.08], [3.93, 1.36, 40.08], [1.96, -0.11, 38.87], [3.93, 2.84, 37.67], [1.96, 4.3, 36.45], [1.96, 1.36, 36.44], [3.93, -0.11, 35.24], [1.96, 2.82, 34.02], [3.93, 4.36, 32.9], [3.93, 1.31, 32.84], [1.96, -0.1, 31.55], [3.93, 8.72, 44.91], [1.96, 10.2, 43.71], [1.96, 7.25, 43.71], [3.93, 5.78, 42.5], [1.96, 8.72, 41.29], [3.93, 10.2, 40.08], [3.93, 7.25, 40.08], [1.96, 5.78, 38.87], [3.93, 8.72, 37.67], [1.96, 10.2, 36.44], [1.96, 7.26, 36.45], [3.93, 5.78, 35.27], [1.96, 8.73, 34.01], [3.93, 10.26, 32.83], [3.93, 7.19, 32.88], [1.96, 5.77, 31.63]], "largest_force_eV_per_A": 0.088}, "notes_on_the_results": {"warnings": ["The Fermi level has reached r²SCAN's own conduction band, whose carriers hold it back, so the barriers are less sure. The edges are read just behind the relaxed atoms.", "The comparison with measurements had no search of the whole zone, and took every spin–orbit shift from r²SCAN, so it doesn't test how the edges of BiOBr are found here."], "why_null": "Values of electron_barrier_eV, hole_barrier_eV and interface_dipole_eV that aren't known to be sound are left out."}, "run_times": ["structure search with the learned potential PET-MAD and D3 (86 atoms): 148 s on 16 vCPUs (Intel Xeon).", "r²SCAN+rVV10 potentials and edges of a bulk crystal in our DFT code (6 atoms): 6 s on 16 vCPUs (AMD EPYC).", "HSE06 band edges of a bulk crystal in our DFT code (6 atoms): 8 s on 16 vCPUs (AMD EPYC).", "r²SCAN+rVV10 relaxation of a slab in our DFT code, 4 runs (32 to 86 atoms): 21 to 1,924 s each on 16 vCPUs (AMD EPYC).", "r²SCAN+rVV10 single point of a slab in our DFT code (86 atoms): 223 s on 60 vCPUs (AMD EPYC).", "r²SCAN+rVV10 single point of a slab in our DFT code, 2 runs (32 to 54 atoms): 73 to 85 s each on 16 vCPUs (AMD EPYC).", "HSE06 band edges of BiOBr, at listed points and over the zone, in our DFT code (6 atoms): 13 s on 16 vCPUs (AMD EPYC).", "HSE06 band edges of BiOBr over the zone, without and with spin–orbit coupling, each started from r²SCAN, in our DFT code (6 atoms): 175 s on 16 vCPUs (Intel Xeon)."]}